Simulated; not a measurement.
{"property": "migration barrier, by several methods", "host": "GaP", "host_structure": "zinc-blende", "defect": "interstitial In", "charge": 1, "unpaired_electrons": 0, "definition": "The highest point of the lowest path that was found on which the guest can travel without end in at least one direction, counted from the defect's lowest form (a form is a relaxed local minimum), at a fixed charge and spin. As for diffusion in equilibrium, the path needn't pass through that form, though a guest that starts there has to get out of it first. The guest may take a host atom's site while that atom stays beside it (within 3.3 Å for the lowest form, unless the path has a lower one, and about 4.7 Å on the way, or 0.3 Å more in the larger cell). It leaves out the energy to form the defect, and any trapping at others. That path is r²SCAN's, for travel in all three dimensions. A rough first look in r²SCAN tried the charges +3 and +1, and set aside +3, for which it had no lowest form that held its carriers. This one was taken as the only one left. It needn't be the stable one at a given Fermi level.", "in_every_method": "The structures are r²SCAN's, in fixed supercells on the host's r²SCAN lattice, and the other methods' values are at those. A method shares the doubts of those that it builds on. There is no zero-point, thermal or spin–orbit term, and the two functionals have no added dispersion term. The values are for supercells with no spin polarisation, and a state with opposite moments on two parts of the defect can be lower. A charged cell has a uniform background, and no correction, which would nearly cancel in a barrier.", "check_against_measurements": "The measured barriers were of guests and vacancies, mostly in silicon, all under 2.1 eV, and none of a halogen. RPA+ and CCSD(T) came no nearer than r²SCAN. The search can miss a lower form or path, which no later method would mend, and a measured barrier can include trapping or be along a harder direction.", "methods": [{"method": "r²SCAN", "program": "dft", "how": "Plane-wave PAW DFT, on the host's r²SCAN lattice, with the supercell fixed and all atoms free. Forms were relaxed from many starts and joined by climbing-image elastic bands, in r²SCAN at 420 eV, in 64 sites with 2×2×2 k-points. The search then went on from its low forms and hops in 216 sites with one mean-value k-point. In all it took 106 relaxations and 73 bands in r²SCAN. r²SCAN's barrier is from single points on the deciding structures, at 520 eV with 2×2×2 k-points. Those runs were made earlier, and aren't among the times below.", "known_error": "It missed 20 measured barriers in covalent semiconductors by 0.11 eV on average (at worst 0.75 too low).", "barrier_eV": 1.2}, {"method": "HSE06", "program": "dft", "how": "r²SCAN's value, plus the change from r²SCAN to HSE06 in self-consistent single points, in 64 sites at 520 eV with 2×2×2 k-points.", "known_error": "It missed 20 measured barriers in covalent semiconductors by 0.14 eV on average (at worst 0.76 too low).", "barrier_eV": 1.2}, {"method": "RPA+ on r²SCAN's orbitals", "program": "dft", "how": "r²SCAN's value, plus the change from r²SCAN to exact exchange with random-phase correlation and a local short-range correction, evaluated once on r²SCAN's orbitals. That is for the whole cell of 64 sites at 500 eV, without the cores' correlation, at the one k-point (½, ½, 0).", "known_error": "It missed 19 measured barriers in covalent semiconductors by 0.11 eV on average (at worst 0.78 too low). Another k-point moved its change by up to 0.24 eV in a test with a small gap, and by 0.03 or less in four others.", "barrier_eV": 1.08, "each_run_with_its_scf": ["17.7 minutes on 32 vCPUs, with 19 GiB", "16.2 minutes on 32 vCPUs, with 18 GiB"]}, {"method": "RPA+ on HSE06's orbitals", "program": "dft", "how": "HSE06's value, plus the change from HSE06 to exact exchange with random-phase correlation and a local short-range correction, evaluated once on HSE06's orbitals. That is for the whole cell of 64 sites at 500 eV, without the cores' correlation, at the one k-point (½, ½, 0).", "known_error": "It missed 20 measured barriers in covalent semiconductors by 0.11 eV on average (at worst 0.77 too low). Other k-points moved its change by up to 0.05 eV in five hops in Si and Ge.", "barrier_eV": 1.1, "each_run_with_its_scf": ["19.4 minutes on 32 vCPUs, with 24 GiB", "19.2 minutes on 32 vCPUs, with 24 GiB"]}, {"method": "CCSD(T) embedded in RPA+", "program": "dft", "how": "The value in RPA+ on HSE06's orbitals, plus the change when coupled cluster with singles, doubles and perturbative triples replaces it for 80 electrons on and around 1 In, 2 Ga and 6 P, in the same cell and at the same k-point. It keeps about 8 to 11 virtual natural orbitals for each occupied one, with an MP2 correction for more. The rest of the crystal stays in RPA+.", "known_error": "It missed 20 measured barriers in covalent semiconductors by 0.11 eV on average (at worst 0.73 too low). A larger region or more virtual orbitals moved it by up to 0.03 eV in five simple closed-shell hops.", "doubts": ["Some of these results are doubtful; see the notes after them."], "barrier_eV": 1.17, "each_run_with_its_scf_and_rpa": ["104.8 minutes on 60 vCPUs, with 51 GiB", "112.0 minutes on 60 vCPUs, with 51 GiB"], "notes_on_the_results": {"doubts": ["The region's orbitals weren't clearly set apart from the rest in both structures, so the two regions may not be alike.", "The program warned of embedding_orbital_count_uncertain, as given below."]}}], "warnings_in_those_runs": {"correlation_precision": "With these settings, the correlated method runs partly below double precision.", "embedding_orbital_count_uncertain": "The ccsd_t region doesn't have a well-defined number of occupied orbitals, so its energy can jump between runs."}, "structures": {"about": "r²SCAN's places in the smaller cell, in Å, of the atoms near the change, at the minimum and then at the saddle, where like atoms are paired by nearness. The saddle needn't lie beside the minimum, so the arrows needn't show a single hop, and an atom's periodic image may be nearer to the guest than the place that is shown. A star marks CCSD(T)'s region.", "unit_cell_ang": [[5.451, 0.0, 0.0], [0.0, 5.451, 0.0], [0.0, 0.0, 5.451]], "supercell_ang": [[0.0, 0.0, 10.902], [10.902, 0.0, 0.0], [0.0, 10.902, 0.0]], "atoms": ["In* 0.00 0.00 0.00 → -0.77 1.03 -1.20", "Ga* 0.00 -2.90 0.00 → -0.50 -0.83 0.66", "P* 1.46 -1.57 1.46 → 1.47 -1.61 1.44", "P* -1.48 1.31 1.48 → -1.49 1.19 1.51", "P* -1.46 -1.57 -1.46 → -1.49 -1.69 -1.36", "P* -1.41 -4.31 1.41 → -1.36 -4.27 1.38", "P* 1.41 -4.31 -1.41 → 1.37 -4.28 -1.36", "P* 1.48 1.31 -1.48 → 1.65 1.43 -1.60", "Ga* 0.00 2.58 -2.77 → 0.19 2.80 -2.97", "Ga 0.00 -5.74 0.00 → 0.00 -5.63 0.01", "Ga 0.00 -2.92 2.85 → 0.02 -2.94 2.77", "Ga -2.85 -2.92 0.00 → -2.83 -3.01 0.04", "Ga 0.00 -2.92 -2.85 → 0.02 -2.93 -2.72", "Ga 2.85 -2.92 0.00 → 2.75 -2.93 -0.04", "Ga -2.79 -0.13 -2.79 → -2.81 -0.21 -2.77", "Ga -2.77 2.58 0.00 → -2.81 2.60 0.03", "P -1.36 1.20 -4.10 → -1.33 1.21 -4.08", "P -1.38 3.89 -1.38 → -1.33 3.91 -1.39", "Ga -2.76 -0.17 2.76 → -2.83 -0.21 2.84"]}, "run_times": ["r²SCAN single point, in the DFT code, 2 runs (65 atoms): 20 to 25 s each on 16 vCPUs (AMD EPYC).", "HSE06 single point, in the DFT code, 2 runs (65 atoms): 94 to 139 s each on 16 vCPUs (AMD EPYC).", "RPA+ single point on r²SCAN's orbitals, in the DFT code, 2 runs (65 atoms): 977 to 1,066 s each on 32 vCPUs (AMD EPYC).", "RPA+ single point on HSE06's orbitals, in the DFT code, 2 runs (65 atoms): 1,154 to 1,163 s each on 32 vCPUs (AMD EPYC).", "CCSD(T) within RPA+ single point on HSE06's orbitals, in the DFT code, 2 runs (65 atoms): 6,289 to 6,722 s each on 60 vCPUs (Intel Xeon)."]}